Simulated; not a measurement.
{"formula": "Zr3Mn2Ga", "space_group": "P4/mmm", "property": "Bader charges", "method": {"name": "r²SCAN, with Bader's analysis of the density", "program": "our DFT code", "known_error": "In our tests on over 100 crystals, our DFT code's and VASP's mean charges of an element differed by 0.01 e in the median, and by about 0.3 e at most, in perchlorates, where our DFT code's match a calculation with all the electrons."}, "notes": ["Sites are numbered by element in the order of the structure's list, and are given only where an element's atoms differ by 0.05 e or more.", "A Bader charge is not an oxidation state: in a salt it's usually smaller, and in an alloy it also counts how the atoms share the space.", "Our own script averages the atoms' charges, and gives any maximum of the density on a bond between two like atoms of a non-metal or metalloid to those atoms.", "Electrons between the atoms, as in an electride, count as an atom's unless the density has a maximum there.", "The remaining notes are on the crystal's structure and ground state.", "r²SCAN can give a metal moments that are too large, or that the real one lacks, and can choose the wrong order.", "r²SCAN's large moments on Mn made several metals' volumes over 5% too large in our tests."], "caution": "The crystal's structure or ground state is in some doubt; see the notes after the results.", "structure": {"cell": {"a": 3.081, "c": 11.92}, "sites": [["Zr", "1a", 0, 0, 0], ["Zr", "2g", 0, 0, 0.3355], ["Mn", "2h", 0.5, 0.5, 0.1673], ["Ga", "1d", 0.5, 0.5, 0.5]], "relaxed_in": "r²SCAN", "starting_structure": "a guess, made by putting other elements into a known structure and scaling its cell"}, "values": {"mean_charges_e": {"Zr": 0.83, "Mn": -0.69, "Ga": -1.12}, "charges_of_unlike_sites_e": {"Zr1": 0.7, "Zr2": 0.9}, "mean_basin_volumes_Å3": {"Zr": 17.5, "Mn": 19.6, "Ga": 21.3}}, "ground_state": {"method": "r²SCAN", "program": "our DFT code", "energy_above_hull_meV_per_atom": 142, "magnetic_order": "antiferromagnetic"}, "notes_on_the_results": {"notes": ["The remaining notes are on the crystal's structure and ground state.", "The crystal's relaxation moved far from the starting structure."]}, "run_times": {"this_property": ["Our DFT code, r²SCAN single point with Bader charges (6 atoms, 768 k-points, spin-polarised): 68 s on 4 vCPUs (AMD EPYC)."]}}